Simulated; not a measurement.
{"material": "P-3m1 SnS₂(0001) on R-3m Tl₂O(0001)", "family": "junctions of semiconductors and insulators", "design": {"substrate": "Tl2O", "film": "SnS2", "fit": 1}, "method": "One abrupt interface between two stoichiometric slabs in vacuum, at 0 K, with the film strained to the substrate. Indices are on the axes of each space group's standard setting. Each crystal was relaxed beforehand in r²SCAN+rVV10 in VASP. The learned potential PET-MAD ranked its faces and endings, and with D3 chose the arrangement, and but for magnetic metals and some other magnets set the film's thinning and inner displacements and each slab's far face, which DFT holds as they are. r²SCAN+rVV10 in our DFT code (PAW, 480 eV, dipole correction) relaxed up to 6 Å on each side of the interface, and the same atoms of each slab alone, for up to three pairs of endings. The values are those of the pair with the highest work of separation less the cost of its two cuts, which is the potential's less what the bare slabs gain in DFT. Band edges are those of the unstrained bulk crystals in HSE06, plus any spin–orbit shift from r²SCAN in VASP, lined up by the atoms' potentials in each slab's middle, and followed to the interface along any field there.", "check_against_measurements": {"summary": "The valence offsets were compared with published measurements on 103 pairs, whatever face was measured, and the conduction offsets on 40, many of them derived from measured gaps. They were 0.91 and 0.93 eV off (root mean square). Half of the valence offsets were within 0.38 eV, but 19 missed by over 1 eV, and the worst by 3.9 eV. Sorted afterwards, those with a face that is said to be made neutral by a partly filled plane, or with a warning of a field, did no better than predicting no change, and those with a gap of over 6 eV were about 1.2 eV off. The work and the dipole are unchecked. About a fifth of the library was added after this comparison: most of its magnets, ordered alloys and semimetals, every crystal of over 24 atoms, and those with Pr, Nd or a noble gas.", "properties": {"valence offset": {"bar": "missed, with a mean error in a change of 0.92 eV, against a bar of 0.35 and 1.76 for predicting no change", "least_change_taken_as_resolved": "0.95 eV"}, "conduction offset": {"bar": "missed, with a mean error in a change of 0.70 eV, against a bar of 0.35 and 1.42 for predicting no change", "least_change_taken_as_resolved": "0.95 eV"}}}, "known_limit": "Our DFT code often warns that a k-mesh, which is shifted off Γ, lacks the crystal's symmetry. For 107 bulk crystals with that warning, the HSE06 gaps were within 0.1 eV of VASP's. Its effect on the slabs is untested.", "warnings": ["Nothing tests how far the two crystals would react in time, or whether this interface could be grown. Other faces, endings or oxygen contents can give very different values."], "substrate": {"formula": "Tl2O", "space_group": "R-3m", "lattice_lengths_A": [3.512, 3.512, 38.201], "face": "(0001)", "cells_in_the_ending": 1, "outer_planes_before_relaxing": "Tl, O at 1.5 Å", "on_the_relaxed_bare_face": "each element's outermost atom lies at a depth of 0.0 Å for Tl and 1.5 Å for O", "hse06_gap_eV": 0.96, "r2scan_rvv10_gap_without_spin_orbit_coupling_eV": 0.79, "spin_orbit_coupling_included": true, "bare_ionisation_energy_eV": 5.13, "bare_electron_affinity_eV": 4.17}, "film": {"formula": "SnS2", "space_group": "P-3m1", "lattice_lengths_A": [3.664, 3.664, 5.928], "face": "(0001)", "cells_in_the_ending": 1, "outer_planes_before_relaxing": "S, Sn at 1.5 Å, S at 2.9 Å", "on_the_relaxed_bare_face": "each element's outermost atom lies at a depth of 0.0 Å for S and 1.5 Å for Sn", "note": "The lattice lengths are the unstrained crystal's, and the bare levels the strained film's.", "hse06_gap_eV": 2.28, "r2scan_rvv10_gap_without_spin_orbit_coupling_eV": 1.69, "spin_orbit_coupling_included": true, "bare_ionisation_energy_eV": 7.15, "bare_electron_affinity_eV": 4.86}, "fit": "1 cell of SnS₂(0001) on 1 of Tl₂O(0001), with [2-1-10] along [1-210], in 10.7 Å² and 24 atoms; the film is strained by −4.1% and −4.1% in the plane and +4.1% along its normal", "values": {"valence_offset_eV": -1.65, "conduction_offset_eV": -0.33, "work_of_separation_J_per_m2": 0.36, "shortest_distance_across_A": 3.77, "interface_dipole_eV": 0.36, "alignment": "staggered (type II), with the lower conduction edge in SnS₂ and the higher valence edge in Tl₂O"}, "standard_errors": {"valence_offset_eV": 0.01, "conduction_offset_eV": 0.01, "shortest_distance_across_A": 0.02}, "definitions": {"valence_offset_eV": "The film's valence edge less the substrate's.", "conduction_offset_eV": "The film's conduction edge less the substrate's.", "work_of_separation_J_per_m2": "The energy to part the interface into two relaxed slabs, with the film still strained.", "shortest_distance_across_A": "The shortest distance between an atom of the substrate and one of the film.", "interface_dipole_eV": "How far joining raises the film's levels against the substrate's, from where a common vacuum level puts them.", "standard_errors": "Rough allowances for tied endings, a field in a slab, charge in r²SCAN's bands or a semimetal's gap on the k-mesh. They aren't statistical, and leave out the method's own error."}, "search": ["the learned potential PET-MAD, with D3's dispersion, relaxed 32 placings of 2 pairs of endings, and has a work of separation of 0.41 J/m² for this one", "Tl₂O ends, before relaxing and in one cell of its face, in Tl, O at 1.5 Å", "SnS₂ ends, before relaxing and in one cell of its face, in S, Sn at 1.5 Å, S at 2.9 Å"], "other_endings": ["in the same DFT with Tl₂O ending in another arrangement of the same planes, which ranks 0.00 J/m² behind: valence offset −1.66 eV, conduction offset −0.34 eV, dipole +0.37 eV and work of separation 0.35 J/m², with a bare ionisation energy of 5.11 eV for Tl₂O and S–Tl nearest across (its joined cell's furthest atom, of O, moved 0.10 Å)", "another pair of endings ties with the first, in this ranking or in the potential's alone, so its values could have come first"], "bonding": "shortest distance across 3.77 Å (S–Tl, the film's atom first); contacts within 1.17 times their covalent radii and 0.7 Å of both atoms' shortest: none", "structure": {"cell_A": [[3.512, 0.0, 0.0], [-1.756, 3.042, 0.0], [0.0, 0.0, 60.48]], "symbols": "Tl O Tl Tl O Tl Tl O Tl Tl O Tl S Sn S S Sn S S Sn S S Sn S", "substrate_atoms": 12, "positions_from_the_learned_potential_A": [[1.76, 1.02, 6.78], [3.51, 0.0, 8.29], [0.0, 2.03, 9.8], [1.76, 1.01, 13.24], [1.76, 3.04, 14.75], [0.0, 2.03, 16.26], [1.76, 3.04, 19.6], [0.0, 2.03, 21.11], [1.76, 1.01, 22.62], [1.74, 3.04, 26.02], [-0.02, 2.03, 27.49], [1.74, 1.01, 29.04], [1.75, 1.01, 53.7], [3.51, 0.0, 52.18], [-0.01, 2.03, 50.66], [1.75, 1.02, 47.52], [3.5, 0.0, 46.0], [-0.01, 2.03, 44.48], [1.75, 1.02, 41.35], [3.5, 0.0, 39.83], [-0.01, 2.03, 38.31], [1.74, 1.02, 35.26], [3.5, 0.0, 33.76], [-0.02, 2.03, 32.23]], "relaxed_positions_A": [[1.76, 1.02, 6.78], [3.51, 0.0, 8.29], [0.0, 2.03, 9.8], [1.76, 1.01, 13.24], [1.76, 3.04, 14.75], [0.0, 2.03, 16.26], [1.76, 3.04, 19.6], [0.0, 2.03, 21.11], [1.76, 1.01, 22.62], [1.74, 3.04, 26.01], [-0.01, 2.03, 27.52], [1.74, 1.01, 29.03], [1.75, 1.01, 53.74], [3.51, 0.0, 52.22], [-0.0, 2.03, 50.71], [1.75, 1.02, 47.56], [3.51, 0.01, 46.04], [-0.01, 2.03, 44.52], [1.75, 1.02, 41.39], [3.51, 0.01, 39.87], [-0.01, 2.03, 38.35], [1.74, 1.01, 35.25], [3.49, 0.0, 33.73], [-0.02, 2.03, 32.21]], "largest_force_eV_per_A": 0.029}, "run_times": ["structure search with the learned potential PET-MAD and D3 (24 atoms): 58 s on 16 vCPUs (AMD EPYC).", "r²SCAN+rVV10 potentials and edges of a bulk crystal in our DFT code, 2 runs (3 to 6 atoms): 4 to 14 s each on 16 vCPUs (AMD EPYC, Intel Xeon).", "HSE06 band edges of a bulk crystal in our DFT code, 2 runs (3 to 6 atoms): 7 to 8 s each on 16 vCPUs (AMD EPYC, Intel Xeon).", "r²SCAN+rVV10 relaxation of a slab in our DFT code, 5 runs (12 to 24 atoms): 13 to 104 s each on 16 vCPUs (Intel Xeon).", "r²SCAN+rVV10 single point of a slab in our DFT code, 5 runs (12 to 24 atoms): 15 to 58 s each on 16 vCPUs (Intel Xeon)."]}